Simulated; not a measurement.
{"formula": "Rb2K5O2I3", "space_group": "I4/mmm", "property": "Bader charges", "method": {"name": "r²SCAN+rVV10, with Bader's analysis of the density", "program": "our DFT code", "known_error": "In our tests on over 100 crystals, our DFT code's and VASP's mean charges of an element differed by 0.01 e in the median, and by about 0.3 e at most, in perchlorates, where our DFT code's match a calculation with all the electrons."}, "notes": ["A Bader charge is not an oxidation state: in a salt it's usually smaller, and in an alloy it also counts how the atoms share the space.", "Our own script averages the atoms' charges, and gives any maximum of the density on a bond between two like atoms of a non-metal or metalloid to those atoms.", "The values leave out spin–orbit coupling.", "The remaining notes are on the crystal's structure and ground state.", "The gap in r²SCAN+rVV10 is typically 20 to 30% too narrow, by our tests."], "values": {"mean_charges_e": {"Rb": 0.79, "K": 0.78, "O": -1.52, "I": -0.82}, "mean_basin_volumes_Å3": {"Rb": 30.1, "K": 21.7, "O": 21.5, "I": 59.2}}, "structure": {"cell": {"a": 5.274, "c": 28.43}, "sites": [["Rb", "4e", 0, 0, 0.1868], ["K", "2a", 0, 0, 0], ["K", "8g", 0, 0.5, 0.0919], ["O", "4e", 0, 0, 0.0926], ["I", "2b", 0, 0, 0.5], ["I", "4e", 0, 0, 0.3187]], "relaxed_in": "r²SCAN+rVV10", "starting_structure": "a guess, made by putting other elements into another crystal's structure, and relaxing or resizing it with learned potentials"}, "ground_state": {"method": "r²SCAN+rVV10", "program": "our DFT code", "energy_above_hull_meV_per_atom": 0, "magnetic_order": "none"}, "run_times": {"this_property": ["Our DFT code, r²SCAN+rVV10 single point with Bader charges (12 atoms, 100 k-points): 38 s on 4 vCPUs (Intel Xeon)."]}}